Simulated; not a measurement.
{"formula": "Sr2ReO3N", "space_group": "Cmcm", "property": "orbital make-up of the electronic states", "method": {"name": "r²SCAN, with Löwdin's projections of the states", "program": "our DFT code", "known_error": "In our tests on 61 crystals, our DFT code and VASP agreed within 0.05 eV on a centre and 1 point on a share nine times in ten, but another choice of orbitals often changes a share by 10 to 60% of itself, and typically moves a centre by 0.1 eV, or by 0.3 for an early metal's d and 0.7 for a metal's p."}, "notes": ["Our DFT code projects the states on free atoms' orbitals, made orthogonal by Löwdin's method, and our own script averages over energy, so counts and shares are approximate.", "A shell's centre is the mean energy of the middle 80% of its filled states, over all its element's atoms, and its marks are the means around their 10% and 90% points. Its count includes its share of the bonds, so a formally empty shell has one too.", "What a shell has below the lowest energy that is counted, as in the 2s bands of N, O and F, is left out, so its count can be short.", "Energies are from the Fermi level, and states are counted down to −12 eV. A shell may have gaps between its marks, so its centre is a mean and needn't be a level. Weight in a distant band can pull a mark far out, and the centre too.", "Densities of states are of both spins, and are converged to about 5%, except beside narrow peaks and in dips. Those at the Fermi level are averaged over about 0.1 eV, so beside a steep edge they take in its tail.", "The rest of the states lies in shells that aren't named, such as most elements' outer s, or in no orbital, as between the atoms. Most metals' empty p shells aren't projected on, so their neighbours' counts and shares take in part of that weight.", "The empty d shell of Sr is projected on for the shares, and not for the counts.", "The d shell of Sr is wide enough to take in part of the neighbours' states, so its weight at the Fermi level can be too high.", "These states are calculated without spin–orbit coupling, which would split Re 5d.", "The remaining notes are on the crystal's structure and ground state.", "Without a U, r²SCAN can turn an insulating oxide or halide with moments into a metal."], "caution": "The crystal's structure or ground state is in some doubt; see the notes after the results.", "values": {"filled_shells": {"Re 5d": {"electrons_per_atom": 4.6, "centre_eV": -4.61, "lower_mark_eV": -7.7, "upper_mark_eV": -0.3}, "O 2p": {"electrons_per_atom": 5.2, "centre_eV": -4.11, "lower_mark_eV": -6.4, "upper_mark_eV": -2.7}, "N 2p": {"electrons_per_atom": 4.1, "centre_eV": -5.22, "lower_mark_eV": -7.7, "upper_mark_eV": -2.7}}, "states_at_the_fermi_level_per_eV_per_atom": 0.29, "mean_states_per_eV_per_atom_in_ranges_from_the_fermi_level": {"−1.5 to 0 eV": 0.19, "−0.3 to 0 eV": 0.34, "0 to 0.3 eV": 0.25, "0 to 1.5 eV": 0.13}, "shares_at_the_fermi_level_percent": {"Re 5d": 67, "O 2p": 23, "Sr 4d": 5, "N 2p": 3, "the rest": 2}, "states_at_the_fermi_level_per_eV_per_atom_of_its_element": {"Sr 4d": 0.048, "Re 5d": 1.36, "O 2p": 0.15, "N 2p": 0.07}}, "structure": {"cell": {"a": 12.852, "b": 5.514, "c": 5.475}, "sites": [["Sr", "8g", 0.1479, 0.234, 0.25], ["Re", "4c", 0, 0.7249, 0.25], ["O", "4a", 0, 0, 0], ["O", "8g", 0.1617, 0.757, 0.25], ["N", "4b", 0, 0.5, 0]], "relaxed_in": "r²SCAN", "starting_structure": "a guess, made by putting other elements into another crystal's structure, and relaxing or resizing it with learned potentials"}, "ground_state": {"method": "r²SCAN", "program": "our DFT code", "energy_above_hull_meV_per_atom": 0, "magnetic_order": "ferromagnetic", "kind_of_order_is_decided_in_this_method": false}, "notes_on_the_results": {"notes": ["Within 1.5 eV of the Fermi level the density of states, per eV and atom and averaged over about 0.1 eV, is highest (0.39) at −0.35 eV. It stays above half of that from −0.72 to +0.23 eV. Within 1.5 eV of the Fermi level it is lowest (0.021) at the lower end of that range.", "The remaining notes are on the crystal's structure and ground state.", "The magnetic order is undecided, since the lowest states are too close to rank with confidence. DFT often gives a metal weak moments that the real one lacks, so this one's may not be real."]}, "run_times": {"this_property": ["Our DFT code, r²SCAN single point with density of states, 4 runs (14 atoms, 2,028-point k-mesh for the density of states, spin-polarised): from 50 s (7×7×7 k-mesh) to 90 s (1,210 k-points) on 16 vCPUs, summing to 5.0 min.", "Of these, the runs added for the analysis of the shells (methods run: r²SCAN) used 32 vCPU-minutes.", "Of these, the runs added for the analysis of the Fermi level (methods run: r²SCAN) used 48 vCPU-minutes.", "A calculation may also rest on runs that weren't added for it."]}}